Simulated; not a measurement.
{"material": "P6₃/mmc La(0001) on P2₁/m Bi₂In₄S₉(101)", "family": "metals on semiconductors and insulators", "design": {"substrate": "Bi2In4S9", "film": "La", "fit": 1}, "method": "Our DFT code. r²SCAN+rVV10 with PAW at 480 eV and a dipole correction, on two stoichiometric slabs that meet at one interface, in vacuum. A metal's slab is about 12 Å thick, and another's about 18 to 22 Å, or less in the densest crystals. The learned potential PET-MAD, with D3, thins the strained film, relaxes each slab's far face, and searches the placings of a few stored endings. It moves a magnetic metal, and some other magnets, only as a whole, and those thin as a usual metal does. For up to three pairs of endings, DFT then relaxes up to 6 Å on each side of the interface, with the rest of the film rigid, and the same atoms of each slab alone. The values are those of the pair with the highest work of separation less the cost of its two cuts, which is the potential's less what the bare slabs gain in DFT. Band edges are the unstrained bulk crystals' in HSE06, plus spin–orbit shifts from r²SCAN in VASP where an element is as heavy as Cu (in a magnet, only with Se, Br, Te or I). They are lined up by the atoms' potentials in each slab's middle, and followed to the interface along any field there. Where a metal's carriers enter r²SCAN's own bands, they are read just behind the relaxed atoms. The crystals were relaxed once beforehand in VASP's r²SCAN+rVV10, and PET-MAD ranked their faces.", "check_against_measurements": {"summary": "The barriers were compared with published measurements on 249 pairs, whatever face was measured and with a pair's two barriers related by its measured gap, and were 0.45 eV off for electrons and 0.53 for holes (root mean square), with the largest misses on wide gaps. Their differences between two substrates under one metal beat predicting none, though for electrons only narrowly without the gaps of over 5 eV, but those between two metals on one substrate didn't: they were 0.44 eV off against 0.38, though 70% of those measured at 0.2 eV or more had the right sign. The works were compared with those of 62 pairs, mostly from liquid drops on ceramics or glass and then raised by 28% (the median by which the solid metals' calculated surface energies exceed their liquids' measured surface tensions), and were 0.76 J/m² too high on average, most of all on nitrides, SiC and diamond, and their differences were worse than predicting none (1.04 against 0.54 J/m²). The dipole is unchecked. Where two metals' barriers were calculated to differ by 0.65 eV or more, the measured difference was typically a third of that, so a ranking of metals is the calculation's, and may not hold in real contacts. The 25 electron barriers that were calculated at 0.6 eV or less, with 1.5 eV or more for holes, were 0.5 eV too low on average. About a fifth of the library was added after this comparison: most of its magnets, ordered alloys and semimetals, every crystal of over 24 atoms, and those with Pr, Nd or a noble gas. Eleven electron barriers with those metals, seven of them Cr's, were then 0.77 eV off, or 0.43 without Cr on BN, which was 2.2 eV too low. Three more were stopped unfinished.", "properties": {"electron barrier": {"bar": "missed, with an error in a change of substrate of 0.63 eV, against a bar of 0.40 and 1.31 for predicting no change", "least_change_taken_as_resolved": "0.65 eV"}, "hole barrier": {"bar": "missed, with an error in a change of substrate of 0.80 eV, against a bar of 0.40 and 1.71 for predicting no change", "least_change_taken_as_resolved": "0.8 eV"}}, "failed": {"a barrier's change between two metals on one substrate": "an error of 0.44 eV, against a bar of 0.40 and 0.38 for predicting no change", "work of separation": "an error in a change of 1.04 J/m², against a bar of 0.45 and 0.54 for predicting no change"}}, "known_limit": "Against measurements of liquid metals on crystals with a gap, this method's works of separation did worse than predicting no change. They are those of ideal, clean faces, and can be many times the measured ones, above all on diamond, SiC and nitrides.", "no_result": "In the learned potential PET-MAD the two crystals' atoms mix at once, so the search found no abrupt interface.", "run_times": ["HSE06 band edges of a bulk crystal in our DFT code (30 atoms): 12 s on 60 vCPUs (AMD EPYC).", "r²SCAN+rVV10 potentials and edges of a bulk crystal in our DFT code (30 atoms): 28 s on 16 vCPUs (AMD EPYC)."]}